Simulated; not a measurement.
{"formula": "Ca2SmTaO6", "space_group": "Pc", "property": "refractive index and optical absorption", "method": {"name": "r²SCAN by independent particles, moved to HSE06's gap, without excitons, local fields, phonons or spin–orbit coupling", "program": "our DFT code", "known_error": "We have no test with 4f electrons held in the core, and in our tests on 54 other crystals with direct gaps over 1.2 eV, it missed the refractive index measured below the gap by 3% on average."}, "notes": ["The 4f electrons of Sm are held in the core, so every transition from or to them is missing, and the real crystal can absorb light below these onsets.", "The onsets share the error of HSE06's gap. In our tests on 35 oxides of early transition metals to which it gave over 4 eV, HSE06's gap was always wider than the measured one, mostly an edge of absorption, by 1.0 eV on average.", "Coordinates of k are in the reciprocal axes of the conventional cell.", "The remaining notes are on the crystal's structure and ground state.", "Sm is calculated as trivalent, with its 4f electrons held in the core, so their moment and levels are left out. Its PAW file is pslibrary's, regenerated with an added f projector that was set by agreement with VASP.", "Sm's empty 4f level may really lie below the conduction band, and narrow the gap.", "The gap in r²SCAN is usually too narrow, unless a real 4f level lies inside it.", "The ground state's values with spin–orbit coupling are our DFT code's without it, plus the changes that VASP finds in r²SCAN, since our DFT code can't add it with our PAW files that hold 4f electrons in the core."], "caution": "Some of these results are doubtful; see the notes after them.", "values": {"refractive_index_at_long_wavelengths": 1.97, "electronic_permittivity": 3.86, "refractive_index_at_589_nm": 2.0, "refractive_index_at_589_nm_by_polarisation": {"at 17° from c": 1.97, "along b": 2.01, "at 17° from a": 2.02}, "birefringence_at_long_wavelengths": 0.042, "birefringence_at_589_nm": 0.044, "abbe_number": 41, "onset_of_direct_absorption_at_1_per_μm_eV": 6.13, "onset_above_band_gap_eV": 0.07, "onset_of_direct_absorption_at_10_per_μm_eV": 6.24, "direct_absorption_at_589_nm_per_μm": 0, "efficiency_of_an_ideal_solar_cell_0.5_μm_thick_by_direct_absorption_percent": 0.0}, "structure": {"cell": {"a": 5.575, "b": 5.876, "c": 9.788, "beta": 124.28}, "sites": [["Ca", "2a", 0, 0.1966, 0], ["Ca", "2a", 0.2292, 0.2441, 0.7454], ["Sm", "2a", 0.4547, 0.3142, 0.489], ["Ta", "2a", 0.7295, 0.2459, 0.2446], ["O", "2a", 0.0823, 0.0765, 0.303], ["O", "2a", 0.3913, 0.4306, 0.1926], ["O", "2a", 0.4943, 0.0396, 0.6714], ["O", "2a", 0.6199, 0.3079, 0.0164], ["O", "2a", 0.8297, 0.1904, 0.4739], ["O", "2a", 0.9831, 0.4743, 0.8207]], "relaxed_in": "r²SCAN", "starting_structure": "a guess, made by putting other elements into another crystal's structure, and relaxing or resizing it with learned potentials"}, "ground_state": {"method": "r²SCAN", "program": "our DFT code", "energy_above_hull_meV_per_atom": 0, "magnetic_order_without_4f_moments": "none"}, "notes_on_the_results": {"notes": ["Every transition is moved up by 1.11 eV, which makes the least direct gap 6.13 eV, as in HSE06. The band gap in HSE06 is 6.06 eV, and without phonons nothing is absorbed between the two.", "The transition across r²SCAN's least direct gap, at the zone-boundary point k = (0.5, 0, 0), is forbidden or nearly so: its Kane energy 2|p|²/m is under 0.01 eV. The first transition at that point whose mean Kane energy is 1 eV or more lies 0.60 eV higher.", "The polarisations' onsets lie close together: their spread, from where one reaches 1 per μm to where all do, is 0.03 eV.", "Up to 13 eV, the mean ε₂, smoothed by 0.1 eV, has peaks of 5.4 at 7.0 eV, 5.1 at 9.6 eV and 4.5 at 11.7 eV.", "Spin–orbit coupling, which is left out, narrows the least direct gap by an estimated 0.11 eV, and may move the onsets by as much."]}, "run_times": {"this_property": ["Our DFT code, HSE06 single point with band energies (20 atoms, 24 k-points, bands at 9 k-points): 3.2 min on 16 vCPUs (Intel Xeon).", "Our DFT code, r²SCAN single point with independent-particle optics (20 atoms, 72 k-points, 36-point k-mesh for the optics, 178 bands, k·p interpolation between the k-points): 2.4 min on 4 vCPUs (Intel Xeon).", "Our DFT code, r²SCAN single point with independent-particle optics (20 atoms, 72 k-points, 1 k-point for the optics, 78 empty bands): 83 s on 4 vCPUs (Intel Xeon).", "Together these used 67 vCPU-minutes."]}}